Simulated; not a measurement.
{"formula": "Mn2Al9", "space_group": "P2_1/c", "property": "plasma frequency and Fermi velocity", "method": {"name": "r²SCAN", "program": "The DFT code and BoltzTraP2 26.3.1", "known_error": "In our tests on 28 metals, its plasma frequencies missed the measured ones by 13% in the median and were mostly too high, most of all in the magnets Fe and FeSn, at 1.7 and 2.6 times the measured."}, "notes": ["BoltzTraP2 interpolated the bands from 6722 irreducible k-points. The sums over the Fermi surface are at 300 K, without spin–orbit coupling. The plasma frequency is Drude's, unscreened. All electrons are taken to have one mean free path λ, which isn't calculated. Correlations that make electrons heavier are left out.", "These are the figures of the magnetic order that is given, and can change much with that order.", "The remaining notes are on the crystal's structure and ground state.", "r²SCAN can give a metal moments that are too large, or that the real one lacks, and can choose the wrong order."], "caution": "The crystal's structure or ground state is in some doubt; see the notes after the results.", "structure": {"cell": {"a": 6.347, "b": 6.541, "c": 8.338, "beta": 101.89}, "sites": [["Mn", "4e", 0.2881, 0.1106, 0.8746], ["Al", "2a", 0, 0, 0], ["Al", "4e", 0.0662, 0.6977, 0.2227], ["Al", "4e", 0.2145, 0.1123, 0.5633], ["Al", "4e", 0.3626, 0.7459, 0.4909], ["Al", "4e", 0.3925, 0.0568, 0.2327]], "relaxed_in": "r²SCAN", "starting_structure": "a guess, made by putting other elements into another crystal's structure, and relaxing or resizing it with learned potentials"}, "values": {"plasma_frequency_eV": 2.18, "rms_fermi_velocity_1e5_m_per_s": 2.46, "resistivity_times_mean_free_path_1e-16_ohm_m2": 28.5, "lowest_plasma_frequency_eV": 1.96, "highest_plasma_frequency_eV": 2.37, "resistivity_times_mean_free_path_along_best_axis_1e-16_ohm_m2": 24.2, "resistivity_times_mean_free_path_along_worst_axis_1e-16_ohm_m2": 33.6}, "ground_state": {"method": "r²SCAN", "program": "dft", "energy_above_hull_meV_per_atom": 97, "magnetic_order": "antiferromagnetic"}, "notes_on_the_results": {"notes": ["The plasma frequency is 2.37 eV at 23° from [101], 2.19 at 7° from [10−1] and 1.96 along b, with a root mean square of 2.18. On their own k-mesh, these sums have 0.46 states per eV and atom at the Fermi level.", "The resistivity times λ is 24.2 × 10⁻¹⁶ Ω m² at 20° from [101], 29.2 at 4° from [10−1] and 33.6 along b, with a harmonic mean of 28.5.", "The remaining notes are on the crystal's structure and ground state.", "The crystal's relaxation moved far from the starting structure."]}, "run_times": {"this_property": ["r²SCAN single point with band energies, 23 runs (22 atoms, 280 k-points, spin-polarised): from 53 s (bands at 102 k-points) to 2.1 min (bands at 611 k-points) on 16 vCPUs (AMD EPYC), summing to 32 min.", "BoltzTraP2, band interpolation and Boltzmann transport, 4 runs (22 atoms, 14 bands): from 4 s (102 irreducible k-points) to 24 s (2,354 irreducible k-points) on 4 vCPUs (Intel Xeon), summing to 38 s.", "BoltzTraP2, band interpolation and Boltzmann transport (22 atoms, 14 bands, 6,722 irreducible k-points): 1.7 min on 32 vCPUs (AMD EPYC).", "Together these used 9.4 vCPU-hours."]}}